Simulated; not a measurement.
{"series": "Pairs of N on a site of O with a defect on a site of Ti in anatase TiO2, at the charge -2", "what_changes": "the partner", "about": "These values are gathered from the members' own records, and the series may have further members that aren't given here. A pair of members is compared in the methods that have both. The methods disagree on it if two put it in opposite orders, each by more than any stated margin, and it's otherwise too close to tell if one is within that margin. Signs are counted likewise. A percentage is null where the mean size is within the margin. Agreement between methods doesn't show that they're right.", "quantities": [{"quantity": "the relaxation volume with the Fermi level tied to the valence band's edge, in Å³", "methods_and_checks": ["Plane-wave PAW DFT, from supercells' stresses, with each method on its own lattice. Against measurements, and as a share of their mean size, HSE06 missed the volumes of 12 dopants in Si, Ge, GaAs and diamond by 20% on average, the pressure shifts of 16 levels in Si, Ge, GaAs and InP by 19%, and the traceless dipoles of 6 defects in Si and diamond by 26%, with every clear sign right. Most of those levels' shifts are largely the band's own. No other host was checked, and so no oxide or nitride."], "members": [{"member": "Al on a site of Ti", "note": "In the search this pair lay above its separated parts at every Fermi level, so it isn't bound, and would last only while they can't move.", "HSE06": -0.6, "DD-r²SCAN": -1.0, "r²SCAN": -1.6}, {"member": "Y on a site of Ti", "note": "In the search this pair lay above its separated parts at every Fermi level, so it isn't bound, and would last only while they can't move.", "HSE06": 18.8, "DD-r²SCAN": 18.7, "r²SCAN": 18.4}], "agreement": {"margin": 0.7, "all methods": {"on_each_member's_sign": {"agree": 1, "disagree": 0, "too_close_to_tell": 1}, "on_each_pair's_order": {"agree": 1, "disagree": 0}}, "DD-r²SCAN against HSE06": {"on_each_member's_sign": {"agree": 1, "disagree": 0, "too_close_to_tell": 1}, "on_each_pair's_order": {"agree": 1, "disagree": 0}, "mean_difference": -0.25, "mean_absolute_difference_as_percent_of_the_mean_size": 2.6, "mean_absolute_difference_in_changes_between_members_as_percent_of_their_mean_size": 1.5}, "r²SCAN against HSE06": {"on_each_member's_sign": {"agree": 1, "disagree": 0, "too_close_to_tell": 1}, "on_each_pair's_order": {"agree": 1, "disagree": 0}, "mean_difference": -0.7, "mean_absolute_difference_as_percent_of_the_mean_size": 7.2, "mean_absolute_difference_in_changes_between_members_as_percent_of_their_mean_size": 3.1}}}]}